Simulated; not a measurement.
{"series": "Adsorption of the hydrides of C, N, O and F on fluorinated wurtzite ZnO(10-10), with 11.9 F per nm²", "what_changes": "the element", "about": "These values are gathered from the members' own records, and the series may have further members that aren't given here. A pair of members is compared in the methods that have both. The methods disagree on it if two put it in opposite orders, each by more than any stated margin, and it's otherwise too close to tell if one is within that margin. Signs are counted likewise. A percentage is null where the mean size is within the margin. Agreement between methods doesn't show that they're right.", "quantities": [{"quantity": "adsorption energy, in eV", "methods_and_checks": ["Plane-wave PAW DFT, with one adsorbate in a periodic slab's cell. A learned potential proposed the poses, r²SCAN+rVV10 relaxed the best, and the other functionals took its lowest structure, which they relaxed again on metals and left as it was elsewhere, so another form may be lower in them. Each value is for the lowest structure found in which the adsorbate stays whole, counted from the clean slab and the free adsorbate, and is negative for binding. A member that reacted in every start, or in effect in its lowest structure, is missing. Reactions weren't searched for and no barrier was calculated, so a member with no remark on a lower product may be only metastable too. Members can also differ in their cell, as each one's coverage shows, and unlike surfaces in their slab's thickness and in how fully they're ended."], "members": [{"member": "CH4", "note": "0.7 per nm²; no bond to the surface; counted from a metastable form of the clean slab; its class is unchecked against measurements", "r²SCAN+rVV10": -0.22, "rev-vdW-DF2": -0.14, "RPBE-D3": -0.19, "HSE06-D3": -0.19, "ωB97M-V": -0.2}, {"member": "NH3", "note": "0.7 per nm²; N bonded to the surface's Zn at 2.01 Å, hydrogen-bonded, with 1 Zn–O bond of the slab opened; counted from a metastable form of the clean slab; its class is unchecked against measurements", "r²SCAN+rVV10": -1.34, "rev-vdW-DF2": -1.3, "RPBE-D3": -1.29, "HSE06-D3": -1.3, "ωB97M-V": -1.34}, {"member": "H2O", "note": "0.7 per nm²; O bonded to the surface's Zn at 2.03 Å, hydrogen-bonded; counted from a metastable form of the clean slab; its class is unchecked against measurements", "r²SCAN+rVV10": -0.88, "rev-vdW-DF2": -0.7, "RPBE-D3": -0.66, "HSE06-D3": -0.73, "ωB97M-V": -0.75}, {"member": "HF", "note": "0.7 per nm²; hydrogen-bonded; counted from a metastable form of the clean slab; the search also met a lower product of a reaction, at -1.30 eV in r²SCAN+rVV10; its class is unchecked against measurements", "r²SCAN+rVV10": -0.61, "rev-vdW-DF2": -0.41, "RPBE-D3": -0.33, "HSE06-D3": -0.43, "ωB97M-V": -0.53}], "agreement": {"margin": 0.05, "all methods": {"on_each_member's_sign": {"agree": 4, "disagree": 0}, "on_each_pair's_order": {"agree": 6, "disagree": 0}}, "rev-vdW-DF2 against r²SCAN+rVV10": {"on_each_member's_sign": {"agree": 4, "disagree": 0}, "on_each_pair's_order": {"agree": 6, "disagree": 0}, "mean_difference": 0.125, "mean_absolute_difference_as_percent_of_the_mean_size": 16.4, "mean_absolute_difference_in_changes_between_members_as_percent_of_their_mean_size": 16.0}, "RPBE-D3 against r²SCAN+rVV10": {"on_each_member's_sign": {"agree": 4, "disagree": 0}, "on_each_pair's_order": {"agree": 6, "disagree": 0}, "mean_difference": 0.145, "mean_absolute_difference_as_percent_of_the_mean_size": 19.0, "mean_absolute_difference_in_changes_between_members_as_percent_of_their_mean_size": 25.3}, "HSE06-D3 against r²SCAN+rVV10": {"on_each_member's_sign": {"agree": 4, "disagree": 0}, "on_each_pair's_order": {"agree": 6, "disagree": 0}, "mean_difference": 0.1, "mean_absolute_difference_as_percent_of_the_mean_size": 13.1, "mean_absolute_difference_in_changes_between_members_as_percent_of_their_mean_size": 15.4}, "ωB97M-V against r²SCAN+rVV10": {"on_each_member's_sign": {"agree": 4, "disagree": 0}, "on_each_pair's_order": {"agree": 6, "disagree": 0}, "mean_difference": 0.0575, "mean_absolute_difference_as_percent_of_the_mean_size": 7.5, "mean_absolute_difference_in_changes_between_members_as_percent_of_their_mean_size": 12.4}}}]}